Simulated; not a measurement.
{"formula": "ZrRuIn5", "space_group": "P4/mmm", "property": "orbital make-up of the electronic states", "method": {"name": "r²SCAN, with Löwdin's projections of the states", "program": "our DFT code", "known_error": "In our tests on 61 crystals, our DFT code and VASP agreed within 0.05 eV on a centre and 1 point on a share nine times in ten, but another choice of orbitals often changes a share by 10 to 60% of itself, and typically moves a centre by 0.1 eV, or by 0.3 for an early metal's d and 0.7 for a metal's p."}, "notes": ["Our DFT code projects the states on free atoms' orbitals, made orthogonal by Löwdin's method, and our own script averages over energy, so counts and shares are approximate.", "A shell's centre is the mean energy of the middle 80% of its filled states, over all its element's atoms, and its marks are the means around their 10% and 90% points. Its count includes its share of the bonds, so a formally empty shell has one too.", "Energies are from the Fermi level, and states are counted down to −12 eV, or −17 for Zr 4d, In 5s and In 5p. A shell may have gaps between its marks, so its centre is a mean and needn't be a level. Weight in a distant band can pull a mark far out, and the centre too.", "Densities of states are of both spins, and are converged to about 5%, except beside narrow peaks and in dips. Those at the Fermi level are averaged over about 0.1 eV, so beside a steep edge they take in its tail.", "The rest of the states lies in shells that aren't named, such as most elements' outer s, or in no orbital, as between the atoms. Most metals' empty p shells aren't projected on, so their neighbours' counts and shares take in part of that weight.", "These states are calculated without spin–orbit coupling, which would split In 5p."], "values": {"filled_shells": {"Zr 4d": {"electrons_per_atom": 3.2, "centre_eV": -2.2, "lower_mark_eV": -5.6, "upper_mark_eV": -0.5}, "Ru 4d": {"electrons_per_atom": 7.7, "centre_eV": -2.0, "lower_mark_eV": -4.0, "upper_mark_eV": -0.7}, "In 5s": {"electrons_per_atom": 1.0, "centre_eV": -6.16, "lower_mark_eV": -9.0, "upper_mark_eV": -2.9}, "In 5p": {"electrons_per_atom": 2.0, "centre_eV": -3.66, "lower_mark_eV": -7.8, "upper_mark_eV": -1.0}}, "states_at_the_fermi_level_per_eV_per_atom": 0.39, "mean_states_per_eV_per_atom_in_ranges_from_the_fermi_level": {"−1.5 to 0 eV": 0.58, "−0.3 to 0 eV": 0.41, "0 to 0.3 eV": 0.36, "0 to 1.5 eV": 0.56}, "shares_at_the_fermi_level_percent": {"In 5p": 36, "Ru 4d": 28, "Zr 4d": 27, "In 5s": 5, "the rest": 3}, "states_at_the_fermi_level_per_eV_per_atom_of_its_element": {"Zr 4d": 0.73, "Ru 4d": 0.76, "In 5s": 0.029, "In 5p": 0.2}}, "structure": {"cell": {"a": 4.532, "c": 7.373}, "sites": [["Zr", "1a", 0, 0, 0], ["Ru", "1b", 0, 0, 0.5], ["In", "1c", 0.5, 0.5, 0], ["In", "4i", 0, 0.5, 0.2973]], "relaxed_in": "r²SCAN", "starting_structure": "a guess, made by putting other elements into a known structure and scaling its cell"}, "ground_state": {"method": "r²SCAN", "program": "our DFT code", "energy_above_hull_meV_per_atom": 48, "magnetic_order": "none"}, "notes_on_the_results": {"notes": ["Within 1.5 eV of the Fermi level the density of states, per eV and atom and averaged over about 0.1 eV, is highest (1.04) at −1.25 eV. Within 1.5 eV of the Fermi level it is lowest (0.35) at +0.10 eV."]}, "run_times": {"this_property": ["Our DFT code, r²SCAN single point with density of states (7 atoms, 320 k-points, 2,025-point k-mesh for the density of states): 38 s on 4 vCPUs (AMD EPYC)."]}}